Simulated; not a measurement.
{"series": "Wet etching by OH⁻ with N(CH₃)₄⁺, with 3 further water molecules: Si–H, with SiH₃ or GeH₃ on the centre", "what_changes": "the number of GeH₃ groups on the centre", "about": "These values are gathered from the members' own records, and the series may have further members that aren't given here. A pair of members is compared in the methods that have both. The methods disagree on it if two put it in opposite orders, each by more than any stated margin, and it's otherwise too close to tell if one is within that margin. Signs are counted likewise. A percentage is null where the mean size is within the margin. Agreement between methods doesn't show that they're right.", "quantities": [{"quantity": "the free-energy barrier at 25 °C, in kJ/mol, as the largest rise from the separate reactants, their complex or an intermediate", "methods_and_checks": ["Each cluster is a free molecule, whose name gives the bond that breaks after a dash, or as atoms 1 and 2 of its SMILES, and one step's rate isn't a film's etch rate. The functionals' values are def2-TZVPD single points by PySCF 2.15.1, in SMD water unless another continuum is named, on B3LYP-D4's structures, which a learned potential proposed, and with B3LYP-D4's vibrations. Any CCSD(T) is Psi4 1.11's DLPNO, with MP2's correction to the basis limit and ωB97M-V's solvation. The separate reactants are the cluster alone, and the etchant with its waters, each at 1 mol/L but for water, which is pure. Every method's barrier is along the path whose top is the lowest found by ωB97M-V, though it may start from a minimum beside that path, and every method's highest free energy is on that same path, which needn't be the lowest by the other methods. These calculations missed their check against measurements. ωB97M-V's barriers are 13 kJ/mol (17%) off on average for molecules in water, and order 49 of 53 clearly different pairs rightly, but its differences are about as far off as the measured ones are large. Against films' etch rates it's 27 kJ/mol (30%) off for Si, Ge and their compounds, and 44 (54%) too low for metals' oxides. It orders only 24 of 35 clear pairs of films rightly, and wrongly makes nitride faster than silica in dilute HF, and Ge slower than Si in H₂O₂.", "Water's own path also runs in such a bath, so a barrier above water's doesn't mean that this etchant slows the step.", "The etchant's parts start together, and the cost of bringing them together from a dilute bath is left out."], "members": [{"member": "Si(SiH₃)₃–H", "note": "Associative. Its zero leaves out the coming together of C₄H₁₂N⁺ and OH⁻ from a dilute bath, whose free energy is +6 kJ/mol by ωB97M-V at 1 mol/L, from three waters round each.", "ωB97M-V": 74.9, "PBE0-D3(BJ)": 72.1, "r²SCAN-D4": 69.2, "LC-ωPBE-D3(BJ)": 80.4, "ωB97M-V in C-PCM": 68.4}, {"member": "Si(GeH₃)₃–H", "note": "Associative. Its zero leaves out the coming together of C₄H₁₂N⁺ and OH⁻ from a dilute bath, whose free energy is +6 kJ/mol by ωB97M-V at 1 mol/L, from three waters round each.", "ωB97M-V": 81.4, "PBE0-D3(BJ)": 76.9, "r²SCAN-D4": 74.5, "LC-ωPBE-D3(BJ)": 81.0, "ωB97M-V in C-PCM": 85.5}], "agreement": {"margin": 4.0, "all methods": {"on_each_member's_sign": {"agree": 2, "disagree": 0}, "on_each_pair's_order": {"agree": 0, "disagree": 0, "too_close_to_tell": 1}}, "PBE0-D3(BJ) against ωB97M-V": {"on_each_member's_sign": {"agree": 2, "disagree": 0}, "on_each_pair's_order": {"agree": 1, "disagree": 0}, "mean_difference": -3.65, "mean_absolute_difference_as_percent_of_the_mean_size": 4.7, "mean_absolute_difference_in_changes_between_members_as_percent_of_their_mean_size": 26.2}, "r²SCAN-D4 against ωB97M-V": {"on_each_member's_sign": {"agree": 2, "disagree": 0}, "on_each_pair's_order": {"agree": 1, "disagree": 0}, "mean_difference": -6.3, "mean_absolute_difference_as_percent_of_the_mean_size": 8.1, "mean_absolute_difference_in_changes_between_members_as_percent_of_their_mean_size": 18.5}, "LC-ωPBE-D3(BJ) against ωB97M-V": {"on_each_member's_sign": {"agree": 2, "disagree": 0}, "on_each_pair's_order": {"agree": 0, "disagree": 0, "too_close_to_tell": 1}, "mean_difference": 2.55, "mean_absolute_difference_as_percent_of_the_mean_size": 3.8, "mean_absolute_difference_in_changes_between_members_as_percent_of_their_mean_size": 90.8}, "ωB97M-V in C-PCM against ωB97M-V": {"on_each_member's_sign": {"agree": 2, "disagree": 0}, "on_each_pair's_order": {"agree": 1, "disagree": 0}, "mean_difference": -1.2, "mean_absolute_difference_as_percent_of_the_mean_size": 6.8, "mean_absolute_difference_in_changes_between_members_as_percent_of_their_mean_size": 163.1}}}, {"quantity": "the path's highest free energy above the separate reactants at 25 °C, in kJ/mol", "methods_and_checks": ["Each cluster is a free molecule, whose name gives the bond that breaks after a dash, or as atoms 1 and 2 of its SMILES, and one step's rate isn't a film's etch rate. The functionals' values are def2-TZVPD single points by PySCF 2.15.1, in SMD water unless another continuum is named, on B3LYP-D4's structures, which a learned potential proposed, and with B3LYP-D4's vibrations. Any CCSD(T) is Psi4 1.11's DLPNO, with MP2's correction to the basis limit and ωB97M-V's solvation. The separate reactants are the cluster alone, and the etchant with its waters, each at 1 mol/L but for water, which is pure. Every method's barrier is along the path whose top is the lowest found by ωB97M-V, though it may start from a minimum beside that path, and every method's highest free energy is on that same path, which needn't be the lowest by the other methods. These calculations missed their check against measurements. ωB97M-V's barriers are 13 kJ/mol (17%) off on average for molecules in water, and order 49 of 53 clearly different pairs rightly, but its differences are about as far off as the measured ones are large. Against films' etch rates it's 27 kJ/mol (30%) off for Si, Ge and their compounds, and 44 (54%) too low for metals' oxides. It orders only 24 of 35 clear pairs of films rightly, and wrongly makes nitride faster than silica in dilute HF, and Ge slower than Si in H₂O₂.", "Water's own path also runs in such a bath, so a barrier above water's doesn't mean that this etchant slows the step.", "The etchant's parts start together, and the cost of bringing them together from a dilute bath is left out."], "members": [{"member": "Si(SiH₃)₃–H", "ωB97M-V": 74.9, "PBE0-D3(BJ)": 72.1, "r²SCAN-D4": 69.2, "LC-ωPBE-D3(BJ)": 80.4, "ωB97M-V in C-PCM": 68.4}, {"member": "Si(GeH₃)₃–H", "ωB97M-V": 81.4, "PBE0-D3(BJ)": 76.9, "r²SCAN-D4": 74.5, "LC-ωPBE-D3(BJ)": 81.0, "ωB97M-V in C-PCM": 85.5}], "agreement": {"margin": 4.0, "all methods": {"on_each_member's_sign": {"agree": 2, "disagree": 0}, "on_each_pair's_order": {"agree": 0, "disagree": 0, "too_close_to_tell": 1}}, "PBE0-D3(BJ) against ωB97M-V": {"on_each_member's_sign": {"agree": 2, "disagree": 0}, "on_each_pair's_order": {"agree": 1, "disagree": 0}, "mean_difference": -3.65, "mean_absolute_difference_as_percent_of_the_mean_size": 4.7, "mean_absolute_difference_in_changes_between_members_as_percent_of_their_mean_size": 26.2}, "r²SCAN-D4 against ωB97M-V": {"on_each_member's_sign": {"agree": 2, "disagree": 0}, "on_each_pair's_order": {"agree": 1, "disagree": 0}, "mean_difference": -6.3, "mean_absolute_difference_as_percent_of_the_mean_size": 8.1, "mean_absolute_difference_in_changes_between_members_as_percent_of_their_mean_size": 18.5}, "LC-ωPBE-D3(BJ) against ωB97M-V": {"on_each_member's_sign": {"agree": 2, "disagree": 0}, "on_each_pair's_order": {"agree": 0, "disagree": 0, "too_close_to_tell": 1}, "mean_difference": 2.55, "mean_absolute_difference_as_percent_of_the_mean_size": 3.8, "mean_absolute_difference_in_changes_between_members_as_percent_of_their_mean_size": 90.8}, "ωB97M-V in C-PCM against ωB97M-V": {"on_each_member's_sign": {"agree": 2, "disagree": 0}, "on_each_pair's_order": {"agree": 1, "disagree": 0}, "mean_difference": -1.2, "mean_absolute_difference_as_percent_of_the_mean_size": 6.8, "mean_absolute_difference_in_changes_between_members_as_percent_of_their_mean_size": 163.1}}}]}